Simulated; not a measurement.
{"series": "Diffusion of W in place of Ti, with one Ti vacancy, along grain boundaries of TiN (rock salt)", "what_changes": "the boundary", "about": "These values are gathered from the members' own records, and the series may have further members that aren't given here. A pair of members is compared in the methods that have both. The methods disagree on it if two put it in opposite orders, each by more than any stated margin, and it's otherwise too close to tell if one is within that margin. Signs are counted likewise. A percentage is null where the mean size is within the margin. Agreement between methods doesn't show that they're right.", "quantities": [{"quantity": "migration barrier in the easiest direction, in eV", "methods_and_checks": ["r²SCAN forms and saddles in the DFT code, from a learned potential's search, with the other methods as single points on those structures, scaled to their own lattices. They're at 0 K, with one defect in a small periodic cell. Each migration barrier counts from the lowest state in its own cell, so a boundary that binds the mover can have a higher one than the crystal and still carry more. A migration barrier leaves out the cost of forming the defect. No antisites were sought. Too few measurements could be compared to pass or fail our migration barriers in conducting compounds. The mean error of r²SCAN was 1.56 eV for 3 loosely measured activation energies of guests in films of TiN (205% of their size, with all of ours too high). Such measurements disagree widely, and a film may have open gaps between its grains."], "members": [{"member": "Σ3 (111)[1-10] symmetric tilt boundary", "r²SCAN": 4.3, "PBEsol": 4.52, "RPBE": 4.03}, {"member": "Σ5 (210)[001] symmetric tilt boundary", "r²SCAN": 3.26, "PBEsol": 3.45, "RPBE": 3.09}, {"member": "Σ5 (310)[001] symmetric tilt boundary", "r²SCAN": 3.43, "PBEsol": 3.48, "RPBE": 3.03}, {"member": "Σ13 (510)[001] symmetric tilt boundary", "r²SCAN": 3.23, "PBEsol": 3.42, "RPBE": 3.06}, {"member": "Σ3 (112)[1-10] symmetric tilt boundary", "r²SCAN": 2.89, "PBEsol": 3.26, "RPBE": 2.77}], "agreement": {"margin": 0.05, "all methods": {"on_each_member's_sign": {"agree": 5, "disagree": 0}, "on_each_pair's_order": {"agree": 7, "disagree": 1, "too_close_to_tell": 2}}, "PBEsol against r²SCAN": {"on_each_member's_sign": {"agree": 5, "disagree": 0}, "on_each_pair's_order": {"agree": 8, "disagree": 0, "too_close_to_tell": 2}, "mean_difference": 0.204, "mean_absolute_difference_as_percent_of_the_mean_size": 6.0, "mean_absolute_difference_in_changes_between_members_as_percent_of_their_mean_size": 22.2}, "RPBE against r²SCAN": {"on_each_member's_sign": {"agree": 5, "disagree": 0}, "on_each_pair's_order": {"agree": 7, "disagree": 1, "too_close_to_tell": 2}, "mean_difference": -0.226, "mean_absolute_difference_as_percent_of_the_mean_size": 6.6, "mean_absolute_difference_in_changes_between_members_as_percent_of_their_mean_size": 21.9}}}, {"quantity": "segregation energy of the lowest state, in eV (negative where it's bound)", "methods_and_checks": ["r²SCAN forms and saddles in the DFT code, from a learned potential's search, with the other methods as single points on those structures, scaled to their own lattices. They're at 0 K, with one defect in a small periodic cell. Each migration barrier counts from the lowest state in its own cell, so a boundary that binds the mover can have a higher one than the crystal and still carry more. A migration barrier leaves out the cost of forming the defect. No antisites were sought. Too few measurements could be compared to pass or fail our migration barriers in conducting compounds. The mean error of r²SCAN was 1.56 eV for 3 loosely measured activation energies of guests in films of TiN (205% of their size, with all of ours too high). Such measurements disagree widely, and a film may have open gaps between its grains."], "members": [{"member": "Σ3 (111)[1-10] symmetric tilt boundary", "r²SCAN": -0.6, "PBEsol": -0.58, "RPBE": -0.52}, {"member": "Σ5 (210)[001] symmetric tilt boundary", "r²SCAN": -0.69, "PBEsol": -0.71, "RPBE": -0.67}, {"member": "Σ5 (310)[001] symmetric tilt boundary", "r²SCAN": -1.18, "PBEsol": -0.98, "RPBE": -0.96}, {"member": "Σ13 (510)[001] symmetric tilt boundary", "r²SCAN": -0.77, "PBEsol": -0.68, "RPBE": -0.75}, {"member": "Σ3 (112)[1-10] symmetric tilt boundary", "r²SCAN": -1.5, "PBEsol": -1.4, "RPBE": -1.27}], "agreement": {"margin": 0.05, "all methods": {"on_each_member's_sign": {"agree": 5, "disagree": 0}, "on_each_pair's_order": {"agree": 9, "disagree": 0, "too_close_to_tell": 1}}, "PBEsol against r²SCAN": {"on_each_member's_sign": {"agree": 5, "disagree": 0}, "on_each_pair's_order": {"agree": 9, "disagree": 0, "too_close_to_tell": 1}, "mean_difference": 0.078, "mean_absolute_difference_as_percent_of_the_mean_size": 9.1, "mean_absolute_difference_in_changes_between_members_as_percent_of_their_mean_size": 22.7}, "RPBE against r²SCAN": {"on_each_member's_sign": {"agree": 5, "disagree": 0}, "on_each_pair's_order": {"agree": 10, "disagree": 0}, "mean_difference": 0.114, "mean_absolute_difference_as_percent_of_the_mean_size": 12.0, "mean_absolute_difference_in_changes_between_members_as_percent_of_their_mean_size": 27.1}}}, {"quantity": "migration barrier in the easiest direction less the perfect crystal's, in eV", "methods_and_checks": ["r²SCAN forms and saddles in the DFT code, from a learned potential's search, with the other methods as single points on those structures, scaled to their own lattices. They're at 0 K, with one defect in a small periodic cell. Each migration barrier counts from the lowest state in its own cell, so a boundary that binds the mover can have a higher one than the crystal and still carry more. A migration barrier leaves out the cost of forming the defect. No antisites were sought. Too few measurements could be compared to pass or fail our migration barriers in conducting compounds. The mean error of r²SCAN was 1.56 eV for 3 loosely measured activation energies of guests in films of TiN (205% of their size, with all of ours too high). Such measurements disagree widely, and a film may have open gaps between its grains."], "members": [{"member": "Σ3 (111)[1-10] symmetric tilt boundary", "r²SCAN": -0.11, "PBEsol": -0.17, "RPBE": -0.08}, {"member": "Σ5 (210)[001] symmetric tilt boundary", "r²SCAN": -1.15, "PBEsol": -1.24, "RPBE": -1.03}, {"member": "Σ5 (310)[001] symmetric tilt boundary", "r²SCAN": -0.98, "PBEsol": -1.21, "RPBE": -1.09}, {"member": "Σ13 (510)[001] symmetric tilt boundary", "r²SCAN": -1.19, "PBEsol": -1.27, "RPBE": -1.06}, {"member": "Σ3 (112)[1-10] symmetric tilt boundary", "r²SCAN": -1.52, "PBEsol": -1.43, "RPBE": -1.34}], "agreement": {"margin": 0.05, "all methods": {"on_each_member's_sign": {"agree": 5, "disagree": 0}, "on_each_pair's_order": {"agree": 7, "disagree": 1, "too_close_to_tell": 2}}, "PBEsol against r²SCAN": {"on_each_member's_sign": {"agree": 5, "disagree": 0}, "on_each_pair's_order": {"agree": 8, "disagree": 0, "too_close_to_tell": 2}, "mean_difference": -0.074, "mean_absolute_difference_as_percent_of_the_mean_size": 11.1, "mean_absolute_difference_in_changes_between_members_as_percent_of_their_mean_size": 22.1}, "RPBE against r²SCAN": {"on_each_member's_sign": {"agree": 5, "disagree": 0}, "on_each_pair's_order": {"agree": 7, "disagree": 1, "too_close_to_tell": 2}, "mean_difference": 0.07, "mean_absolute_difference_as_percent_of_the_mean_size": 11.5, "mean_absolute_difference_in_changes_between_members_as_percent_of_their_mean_size": 22.4}}}, {"quantity": "activation energy of that mover's dilute flux in the easiest direction less the perfect crystal's, in eV (with the segregation energy counted)", "methods_and_checks": ["r²SCAN forms and saddles in the DFT code, from a learned potential's search, with the other methods as single points on those structures, scaled to their own lattices. They're at 0 K, with one defect in a small periodic cell. Each migration barrier counts from the lowest state in its own cell, so a boundary that binds the mover can have a higher one than the crystal and still carry more. A migration barrier leaves out the cost of forming the defect. No antisites were sought. Too few measurements could be compared to pass or fail our migration barriers in conducting compounds. The mean error of r²SCAN was 1.56 eV for 3 loosely measured activation energies of guests in films of TiN (205% of their size, with all of ours too high). Such measurements disagree widely, and a film may have open gaps between its grains."], "members": [{"member": "Σ3 (111)[1-10] symmetric tilt boundary", "r²SCAN": -0.72, "PBEsol": -0.75, "RPBE": -0.61}, {"member": "Σ5 (210)[001] symmetric tilt boundary", "r²SCAN": -1.85, "PBEsol": -1.95, "RPBE": -1.7}, {"member": "Σ5 (310)[001] symmetric tilt boundary", "r²SCAN": -2.17, "PBEsol": -2.19, "RPBE": -2.05}, {"member": "Σ13 (510)[001] symmetric tilt boundary", "r²SCAN": -1.96, "PBEsol": -1.96, "RPBE": -1.81}, {"member": "Σ3 (112)[1-10] symmetric tilt boundary", "r²SCAN": -3.03, "PBEsol": -2.83, "RPBE": -2.62}], "agreement": {"margin": 0.05, "all methods": {"on_each_member's_sign": {"agree": 5, "disagree": 0}, "on_each_pair's_order": {"agree": 9, "disagree": 0, "too_close_to_tell": 1}}, "PBEsol against r²SCAN": {"on_each_member's_sign": {"agree": 5, "disagree": 0}, "on_each_pair's_order": {"agree": 9, "disagree": 0, "too_close_to_tell": 1}, "mean_difference": 0.01, "mean_absolute_difference_as_percent_of_the_mean_size": 3.6, "mean_absolute_difference_in_changes_between_members_as_percent_of_their_mean_size": 12.8}, "RPBE against r²SCAN": {"on_each_member's_sign": {"agree": 5, "disagree": 0}, "on_each_pair's_order": {"agree": 10, "disagree": 0}, "mean_difference": 0.188, "mean_absolute_difference_as_percent_of_the_mean_size": 9.7, "mean_absolute_difference_in_changes_between_members_as_percent_of_their_mean_size": 12.8}}}]}